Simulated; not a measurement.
{"material": "I-42d ZnSnAs₂(110) on R-3 Ba₂BiSbO₆(11-20)", "family": "junctions of semiconductors and insulators", "design": {"substrate": "Ba2BiSbO6", "film": "ZnSnAs2", "fit": 1}, "method": "One abrupt interface between two stoichiometric slabs in vacuum, at 0 K, with the film strained to the substrate. Indices are on the axes of each space group's standard setting. Each crystal was relaxed beforehand in r²SCAN+rVV10 in VASP. The learned potential PET-MAD ranked its faces and endings, and with D3 chose the arrangement, and but for magnetic metals and some other magnets set the film's thinning and inner displacements and each slab's far face, which DFT holds as they are. r²SCAN+rVV10 in our DFT code (PAW, 480 eV, dipole correction) relaxed up to 6 Å on each side of the interface, and the same atoms of each slab alone, for up to three pairs of endings. The values are those of the pair with the highest work of separation less the cost of its two cuts, which is the potential's less what the bare slabs gain in DFT. Band edges are those of the unstrained bulk crystals in HSE06, plus any spin–orbit shift, lined up by the atoms' potentials in each slab's middle, and followed to the interface along any field there. The spin–orbit shifts of Ba₂BiSbO₆ are HSE06's own, on that build. They're how far the whole zone's edges move, against the mean potential, when the coupling is turned on. The spin–orbit shifts of ZnSnAs₂ are from r²SCAN in VASP.", "check_against_measurements": {"summary": "The valence offsets were compared with published measurements on 103 pairs, whatever face was measured, and the conduction offsets on 40, many of them derived from measured gaps. They were 0.91 and 0.93 eV off (root mean square). Half of the valence offsets were within 0.38 eV, but 19 missed by over 1 eV, and the worst by 3.9 eV. Sorted afterwards, those with a face that is said to be made neutral by a partly filled plane, or with a warning of a field, did no better than predicting no change, and those with a gap of over 6 eV were about 1.2 eV off. The work and the dipole are unchecked. About a fifth of the library was added after this comparison: most of its magnets, ordered alloys and semimetals, every crystal of over 24 atoms, and those with Pr, Nd or a noble gas.", "properties": {"valence offset": {"bar": "missed, with a mean error in a change of 0.92 eV, against a bar of 0.35 and 1.76 for predicting no change", "least_change_taken_as_resolved": "0.95 eV"}, "conduction offset": {"bar": "missed, with a mean error in a change of 0.70 eV, against a bar of 0.35 and 1.42 for predicting no change", "least_change_taken_as_resolved": "0.95 eV"}}}, "known_limit": "Our DFT code often warns that a k-mesh, which is shifted off Γ, lacks the crystal's symmetry. For 107 bulk crystals with that warning, the HSE06 gaps were within 0.1 eV of VASP's. Its effect on the slabs is untested.", "warnings": ["Nothing tests how far the two crystals would react in time, or whether this interface could be grown. Other faces, endings or oxygen contents can give very different values."], "caution": "Some of these results are doubtful; see the notes after them.", "substrate": {"formula": "Ba2BiSbO6", "space_group": "R-3", "lattice_lengths_A": [6.066, 6.066, 14.669], "face": "(11-20)", "cells_in_the_ending": 1, "outer_planes_before_relaxing": "O₂, Ba₂BiSbO at 1.4 Å, O at 1.8 Å, O₃ at 2.9 Å (the cut goes through a plane of O₄, and leaves it partly filled, with O₂)", "on_the_relaxed_bare_face": "each element's outermost atom lies at a depth of 0.0 Å for O, 0.9 Å for Bi, 1.0 Å for Ba and 1.3 Å for Sb", "hse06_gap_eV": 2.59, "r2scan_rvv10_gap_without_spin_orbit_coupling_eV": 2.34, "spin_orbit_coupling_included": true, "bare_ionisation_energy_eV": 5.65, "bare_electron_affinity_eV": 3.05}, "film": {"formula": "ZnSnAs2", "space_group": "I-42d", "lattice_lengths_A": [5.851, 5.851, 11.709], "face": "(110)", "cells_in_the_ending": 1, "outer_planes_before_relaxing": "ZnSnAs₂, ZnSnAs₂ at 2.2 Å", "on_the_relaxed_bare_face": "each element's outermost atom lies at a depth of 0.0 Å for As, 0.7 Å for Sn and 0.7 Å for Zn", "note": "The lattice lengths are the unstrained crystal's, and the bare levels the strained film's.", "hse06_gap_eV": 0.64, "r2scan_rvv10_gap_without_spin_orbit_coupling_eV": 0.35, "spin_orbit_coupling_included": true, "bare_ionisation_energy_eV": 5.18, "bare_electron_affinity_eV": 4.53}, "fit": "2 cells of ZnSnAs₂(110) on 2 of Ba₂BiSbO₆(11-20), with [1-10] along [2-201], in 102.7 Å² and 208 atoms; the film is strained by +3.7% and +2.3% in the plane and −1.5% along its normal", "values": {"valence_offset_eV": 1.32, "conduction_offset_eV": -0.63, "work_of_separation_J_per_m2": 0.79, "shortest_distance_across_A": 1.83, "interface_dipole_eV": 0.85, "alignment": "straddling (type I), with the lower conduction edge in ZnSnAs₂ and the higher valence edge in ZnSnAs₂"}, "standard_errors": {}, "definitions": {"valence_offset_eV": "The film's valence edge less the substrate's.", "conduction_offset_eV": "The film's conduction edge less the substrate's.", "work_of_separation_J_per_m2": "The energy to part the interface into two relaxed slabs, with the film still strained.", "shortest_distance_across_A": "The shortest distance between an atom of the substrate and one of the film.", "interface_dipole_eV": "How far joining raises the film's levels against the substrate's, from where a common vacuum level puts them."}, "search": ["the learned potential PET-MAD, with D3's dispersion, relaxed 32 placings of 2 pairs of endings, and has a work of separation of 0.73 J/m² for this one", "Ba₂BiSbO₆ ends, before relaxing and in one cell of its face, in O₂, Ba₂BiSbO at 1.4 Å, O at 1.8 Å, O₃ at 2.9 Å (the cut goes through a plane of O₄, and leaves it partly filled, with O₂)", "ZnSnAs₂ ends, before relaxing and in one cell of its face, in ZnSnAs₂, ZnSnAs₂ at 2.2 Å"], "other_endings": ["in the same DFT with Ba₂BiSbO₆ ending in O₂, Ba₂BiSbO at 1.7 Å, O at 2.1 Å (the cut goes through a plane of O₃, and leaves it partly filled, with O₂), which ranks 0.12 J/m² behind: valence offset +1.57 eV, conduction offset −0.38 eV, dipole +1.01 eV and work of separation 0.74 J/m², with a bare ionisation energy of 5.74 eV for Ba₂BiSbO₆ and As–O nearest across (its joined cell's furthest atom, of O, moved 2.39 Å; less sure, for a rearranged joined cell and the start of a reaction or of mixing)"], "bonding": "shortest distance across 1.83 Å (As–O, the film's atom first); contacts within 1.17 times their covalent radii and 0.7 Å of both atoms' shortest: As–O 1.9 per nm² at 1.83–1.84 Å, Zn–O 1.0 per nm² at 1.94 Å, Sn–O 1.0 per nm² at 2.00 Å, As–Sb 1.0 per nm² at 3.00 Å, As–Ba 2.9 per nm² at 3.59–3.76 Å", "structure": {"cell_A": [[-0.103, 8.542, 0.0], [-12.029, 0.0, 0.0], [0.0, 0.0, 53.76]], "symbols": "O O O Ba Ba Bi Sb O O O O O O Ba Ba Bi Sb O O O O O O Ba Ba Bi Sb O O O O O O Ba Ba Bi Sb O O O O O O Ba Ba Bi Sb O O O O O O Ba Ba Bi Sb O O O O O O Ba Ba Bi Sb O O O O O O Ba Ba Bi Sb O O O O O O Ba Ba Bi Sb O O O O O O Ba Ba Bi Sb O O O O O O Ba Ba Bi Sb O O O O O O Ba Ba Bi Sb O O O As Zn Sn As As Zn Sn As As Zn Sn As As Zn Sn As As Zn Sn As As Zn Sn As As Zn Sn As As Zn Sn As As Zn Sn As As Zn Sn As As Zn Sn As As Zn Sn As As Zn Sn As As Zn Sn As As Zn Sn As As Zn Sn As As Zn Sn As As Zn Sn As As Zn Sn As As Zn Sn As As Zn Sn As As Zn Sn As", "substrate_atoms": 120, "positions_from_the_learned_potential_A": [[-5.33, 4.3, 7.18], [-1.78, 8.51, 7.22], [-3.27, 2.01, 8.36], [-0.36, 2.16, 8.15], [-6.42, 6.39, 8.23], [-3.5, 4.29, 8.06], [-3.12, 0.02, 8.45], [-3.37, 6.57, 8.51], [-4.99, 0.05, 9.03], [-1.32, 4.13, 9.76], [-2.1, 0.08, 10.12], [-4.42, 4.22, 10.04], [-6.09, 6.3, 11.04], [-3.12, 6.33, 11.29], [-3.04, 2.3, 11.27], [-0.04, 0.0, 11.28], [-0.06, 4.3, 11.24], [-12.02, 2.33, 11.5], [-1.6, 4.46, 12.52], [-4.37, 8.32, 12.76], [-4.81, 4.49, 12.8], [-1.56, 8.35, 13.05], [-3.01, 1.98, 14.01], [-0.04, 2.13, 14.3], [-6.08, 6.41, 14.3], [-3.06, 4.27, 14.3], [-3.01, 0.0, 14.3], [-3.11, 6.56, 14.59], [-4.55, 0.19, 15.55], [-1.31, 4.05, 15.8], [-1.75, 0.22, 15.84], [-4.52, 4.08, 16.08], [-6.07, 6.25, 17.04], [-3.09, 6.4, 17.33], [-3.02, 2.14, 17.33], [-0.0, 0.0, 17.33], [-0.05, 4.27, 17.33], [-0.05, 2.29, 17.62], [-1.6, 4.46, 18.58], [-4.37, 8.32, 18.83], [-4.81, 4.49, 18.87], [-1.56, 8.35, 19.12], [-3.03, 1.93, 20.25], [-0.06, 2.18, 20.32], [-6.08, 6.42, 20.35], [-3.09, 4.29, 20.34], [-3.1, 8.49, 20.37], [-3.06, 6.51, 20.58], [-4.69, 8.52, 21.65], [-1.34, 4.17, 22.01], [-1.74, 0.07, 21.96], [-4.36, 4.32, 22.24], [-6.06, 6.23, 23.29], [-3.23, 6.42, 23.36], [-3.02, 2.16, 23.33], [-6.01, 0.07, 23.39], [-6.06, 4.21, 23.31], [-0.38, 2.4, 24.04], [-1.29, 5.3, 24.74], [-3.96, 0.02, 24.68], [-11.35, 4.3, 7.18], [-7.79, 8.51, 7.22], [-9.29, 2.01, 8.36], [-6.37, 2.16, 8.15], [-0.4, 6.39, 8.23], [-9.51, 4.29, 8.06], [-9.13, 0.02, 8.45], [-9.39, 6.57, 8.51], [-11.0, 0.05, 9.03], [-7.33, 4.13, 9.76], [-8.12, 0.08, 10.12], [-10.44, 4.22, 10.04], [-0.08, 6.3, 11.04], [-9.14, 6.33, 11.29], [-9.05, 2.3, 11.27], [-6.06, 0.0, 11.28], [-6.08, 4.3, 11.24], [-6.0, 2.33, 11.5], [-7.61, 4.46, 12.52], [-10.38, 8.32, 12.76], [-10.82, 4.49, 12.8], [-7.58, 8.35, 13.05], [-9.03, 1.98, 14.01], [-6.05, 2.13, 14.3], [-12.1, 6.41, 14.3], [-9.07, 4.27, 14.3], [-9.02, 0.0, 14.3], [-9.12, 6.56, 14.59], [-10.57, 0.19, 15.55], [-7.32, 4.05, 15.8], [-7.76, 0.22, 15.84], [-10.53, 4.08, 16.08], [-12.08, 6.25, 17.04], [-9.11, 6.4, 17.33], [-9.04, 2.14, 17.33], [-6.01, 0.0, 17.33], [-6.07, 4.27, 17.33], [-6.06, 2.29, 17.62], [-7.61, 4.46, 18.58], [-10.38, 8.32, 18.83], [-10.82, 4.49, 18.87], [-7.58, 8.35, 19.12], [-9.01, 1.95, 20.14], [-6.04, 2.07, 20.31], [-12.09, 6.41, 20.25], [-9.04, 4.26, 20.35], [-9.13, 8.51, 20.37], [-9.18, 6.55, 20.67], [-10.69, 0.28, 21.61], [-7.13, 4.23, 21.61], [-7.8, 0.11, 21.94], [-10.54, 3.86, 22.21], [-11.58, 6.29, 22.88], [-8.91, 6.22, 23.46], [-9.02, 2.09, 23.38], [-12.03, 8.36, 23.31], [-12.04, 4.35, 23.44], [-5.79, 2.24, 22.99], [-7.68, 4.09, 24.35], [-10.01, 8.4, 24.58], [-10.66, 4.2, 46.53], [-11.87, 6.34, 45.9], [-11.81, 1.91, 45.91], [-10.65, 8.35, 46.58], [-1.79, 6.15, 44.44], [-9.36, 8.41, 44.46], [-9.2, 4.13, 44.36], [-7.82, 6.4, 44.24], [-10.8, 8.49, 42.42], [-0.17, 1.99, 42.3], [-0.22, 6.25, 42.31], [-10.75, 4.03, 42.2], [-7.78, 6.17, 40.37], [-3.27, 8.4, 40.27], [-9.27, 8.39, 40.28], [-1.77, 6.36, 40.19], [-10.77, 4.23, 38.33], [-0.24, 6.26, 38.24], [-0.17, 1.98, 38.24], [-10.81, 8.3, 38.15], [-1.76, 6.17, 36.3], [-9.29, 8.4, 36.2], [-3.25, 8.39, 36.2], [-7.78, 6.36, 36.11], [-10.82, 8.5, 34.26], [-0.18, 1.99, 34.17], [-0.22, 6.25, 34.17], [-10.76, 4.03, 34.07], [-7.78, 6.17, 32.22], [-9.23, 4.13, 32.13], [-9.27, 8.39, 32.13], [-1.77, 6.36, 32.04], [-10.77, 4.25, 30.21], [-0.24, 6.23, 30.16], [-0.17, 2.0, 30.08], [-10.86, 8.28, 30.0], [-1.86, 6.07, 28.3], [-3.31, 4.05, 27.96], [-3.12, 8.41, 28.17], [-7.74, 6.39, 27.95], [-10.84, 8.49, 26.2], [-0.05, 2.09, 26.01], [-0.23, 6.11, 26.33], [-10.63, 4.1, 26.02], [-4.7, 8.47, 46.53], [-5.81, 2.07, 45.9], [-5.85, 6.18, 45.91], [-4.58, 4.08, 46.58], [-7.75, 1.88, 44.44], [-3.29, 4.14, 44.46], [-3.24, 8.4, 44.36], [-1.76, 2.13, 44.24], [-4.74, 4.22, 42.42], [-6.24, 6.26, 42.3], [-6.18, 1.98, 42.31], [-4.79, 8.3, 42.2], [-1.71, 1.9, 40.37], [-9.23, 4.13, 40.27], [-3.2, 4.12, 40.28], [-7.73, 2.09, 40.19], [-4.8, 8.5, 38.33], [-6.2, 1.99, 38.24], [-6.23, 6.25, 38.24], [-4.74, 4.03, 38.15], [-7.73, 1.9, 36.3], [-3.22, 4.13, 36.2], [-9.22, 4.12, 36.2], [-1.72, 2.09, 36.11], [-4.75, 4.23, 34.26], [-6.25, 6.26, 34.17], [-6.18, 1.98, 34.17], [-4.79, 8.3, 34.07], [-1.71, 1.9, 32.22], [-3.27, 8.4, 32.13], [-3.2, 4.12, 32.13], [-7.73, 2.09, 32.04], [-4.78, 8.53, 30.2], [-6.17, 2.01, 30.16], [-6.21, 6.28, 30.11], [-4.76, 4.03, 29.97], [-7.77, 1.9, 28.32], [-9.26, 8.41, 28.12], [-9.11, 4.14, 28.18], [-1.68, 2.13, 27.87], [-4.74, 3.91, 25.86], [-5.83, 5.96, 26.48], [-6.58, 1.93, 25.98], [-4.9, 8.28, 26.29]], "relaxed_positions_A": [[-5.33, 4.3, 7.18], [-1.78, 8.51, 7.22], [-3.27, 2.01, 8.36], [-0.36, 2.16, 8.15], [-6.42, 6.39, 8.23], [-3.5, 4.29, 8.06], [-3.12, 0.02, 8.45], [-3.37, 6.57, 8.51], [-4.99, 0.05, 9.03], [-1.32, 4.13, 9.76], [-2.1, 0.08, 10.12], [-4.42, 4.22, 10.04], [-6.09, 6.3, 11.04], [-3.12, 6.33, 11.29], [-3.04, 2.3, 11.27], [-0.04, 0.0, 11.28], [-0.06, 4.3, 11.24], [-12.02, 2.33, 11.5], [-1.6, 4.46, 12.52], [-4.37, 8.32, 12.76], [-4.81, 4.49, 12.8], [-1.56, 8.35, 13.05], [-3.01, 1.98, 14.01], [-0.04, 2.13, 14.3], [-6.08, 6.41, 14.3], [-3.06, 4.27, 14.3], [-3.01, 0.0, 14.3], [-3.11, 6.56, 14.59], [-4.55, 0.19, 15.55], [-1.31, 4.05, 15.8], [-1.75, 0.22, 15.84], [-4.52, 4.08, 16.08], [-6.07, 6.25, 17.04], [-3.09, 6.4, 17.33], [-3.02, 2.14, 17.33], [0.0, 0.0, 17.33], [-0.05, 4.27, 17.33], [-0.05, 2.29, 17.62], [-1.6, 4.46, 18.58], [-4.37, 8.32, 18.83], [-4.81, 4.49, 18.87], [-1.56, 8.35, 19.12], [-3.07, 1.91, 20.23], [-0.0, 2.07, 20.37], [-6.09, 6.42, 20.35], [-3.05, 4.28, 20.37], [-3.1, 8.48, 20.39], [-3.09, 6.5, 20.58], [-4.7, 8.51, 21.71], [-1.29, 4.08, 21.79], [-1.77, 0.06, 21.95], [-4.3, 4.29, 22.32], [-6.04, 6.22, 23.27], [-3.22, 6.47, 23.43], [-2.95, 2.11, 23.37], [-6.01, 0.07, 23.39], [-6.04, 4.21, 23.26], [-0.47, 1.84, 24.25], [-1.16, 6.97, 24.93], [-4.06, 0.07, 24.73], [-11.35, 4.3, 7.18], [-7.79, 8.51, 7.22], [-9.29, 2.01, 8.36], [-6.37, 2.16, 8.15], [-0.4, 6.39, 8.23], [-9.51, 4.29, 8.06], [-9.13, 0.02, 8.45], [-9.39, 6.57, 8.51], [-11.0, 0.05, 9.03], [-7.33, 4.13, 9.76], [-8.12, 0.08, 10.12], [-10.44, 4.22, 10.04], [-0.08, 6.3, 11.04], [-9.14, 6.33, 11.29], [-9.05, 2.3, 11.27], [-6.06, 0.0, 11.28], [-6.08, 4.3, 11.24], [-6.0, 2.33, 11.5], [-7.61, 4.46, 12.52], [-10.38, 8.32, 12.76], [-10.82, 4.49, 12.8], [-7.58, 8.35, 13.05], [-9.03, 1.98, 14.01], [-6.05, 2.13, 14.3], [-12.1, 6.41, 14.3], [-9.07, 4.27, 14.3], [-9.02, 0.0, 14.3], [-9.12, 6.56, 14.59], [-10.57, 0.19, 15.55], [-7.32, 4.05, 15.8], [-7.76, 0.22, 15.84], [-10.53, 4.08, 16.08], [-12.08, 6.25, 17.04], [-9.11, 6.4, 17.33], [-9.04, 2.14, 17.33], [-6.01, 0.0, 17.33], [-6.07, 4.27, 17.33], [-6.06, 2.29, 17.62], [-7.61, 4.46, 18.58], [-10.38, 8.32, 18.83], [-10.82, 4.49, 18.87], [-7.58, 8.35, 19.12], [-8.93, 1.97, 20.05], [-6.02, 2.05, 20.32], [-12.05, 6.45, 20.27], [-9.03, 4.23, 20.36], [-9.11, 8.53, 20.38], [-9.08, 6.54, 20.61], [-10.52, 0.25, 21.6], [-7.09, 4.21, 21.58], [-7.71, 0.14, 21.91], [-10.58, 3.61, 22.27], [-11.47, 6.14, 22.75], [-8.92, 6.26, 23.44], [-9.04, 2.01, 23.48], [-12.08, 8.32, 23.5], [-12.07, 4.36, 23.32], [-5.8, 2.23, 23.03], [-7.64, 4.09, 24.33], [-10.04, 8.32, 24.75], [-10.57, 4.25, 46.67], [-11.78, 6.39, 46.04], [-11.72, 1.96, 46.05], [-10.56, 8.4, 46.72], [-1.7, 6.2, 44.57], [-9.27, 8.46, 44.6], [-9.11, 4.18, 44.49], [-7.73, 6.45, 44.38], [-10.71, 8.54, 42.56], [-0.08, 2.04, 42.43], [-0.13, 6.3, 42.45], [-10.66, 4.08, 42.34], [-7.69, 6.22, 40.51], [-3.18, 8.45, 40.41], [-9.18, 8.44, 40.42], [-1.68, 6.41, 40.32], [-10.68, 4.27, 38.47], [-0.15, 6.31, 38.38], [-0.08, 2.03, 38.38], [-10.72, 8.35, 38.28], [-1.67, 6.22, 36.43], [-9.19, 8.45, 36.34], [-3.16, 8.44, 36.34], [-7.69, 6.41, 36.25], [-10.73, 8.55, 34.39], [-0.09, 2.04, 34.31], [-0.13, 6.3, 34.3], [-10.67, 4.08, 34.21], [-7.69, 6.22, 32.36], [-9.14, 4.17, 32.26], [-9.18, 8.44, 32.27], [-1.68, 6.41, 32.18], [-10.69, 4.28, 30.35], [-0.14, 6.27, 30.28], [-0.08, 2.04, 30.2], [-10.74, 8.33, 30.12], [-1.78, 6.1, 28.43], [-3.22, 4.06, 28.03], [-3.06, 8.41, 28.25], [-7.65, 6.38, 28.11], [-10.61, 8.61, 26.47], [0.03, 2.09, 26.11], [-0.08, 6.43, 26.53], [-10.65, 4.25, 26.05], [-4.61, 8.52, 46.67], [-5.72, 2.12, 46.04], [-5.76, 6.23, 46.05], [-4.49, 4.13, 46.72], [-7.66, 1.93, 44.57], [-3.2, 4.19, 44.6], [-3.15, 8.45, 44.49], [-1.66, 2.18, 44.38], [-4.65, 4.27, 42.56], [-6.15, 6.31, 42.43], [-6.09, 2.02, 42.45], [-4.7, 8.35, 42.34], [-1.62, 1.95, 40.51], [-9.14, 4.17, 40.41], [-3.11, 4.17, 40.42], [-7.64, 2.14, 40.32], [-4.71, 8.55, 38.47], [-6.11, 2.04, 38.38], [-6.14, 6.3, 38.38], [-4.65, 4.08, 38.28], [-7.64, 1.95, 36.43], [-3.13, 4.17, 36.34], [-9.13, 4.17, 36.34], [-1.63, 2.14, 36.25], [-4.66, 4.27, 34.39], [-6.16, 6.31, 34.31], [-6.09, 2.03, 34.3], [-4.7, 8.35, 34.21], [-1.62, 1.95, 32.36], [-3.18, 8.45, 32.26], [-3.11, 4.17, 32.27], [-7.64, 2.14, 32.18], [-4.7, 8.56, 30.31], [-6.05, 2.07, 30.3], [-6.11, 6.3, 30.25], [-4.63, 4.08, 30.11], [-7.64, 2.04, 28.46], [-9.01, 8.48, 28.3], [-9.16, 4.18, 28.22], [-1.59, 2.13, 28.01], [-4.64, 4.0, 25.91], [-5.8, 5.99, 26.56], [-6.5, 2.04, 26.1], [-4.91, 8.36, 26.37]], "largest_force_eV_per_A": 0.075}, "notes_on_the_results": {"warnings": ["Ba₂BiSbO₆'s bare levels, and so the dipole, are those of its partly filled plane, and may be far from a real surface's. So may the line-up, where the crystals hardly bond.", "The joined cell has rearranged, moving an atom of O in Ba₂BiSbO₆ by 2.6 Å, and another search could end elsewhere.", "The crystals have begun to react or mix, and the values include that. These atoms have lost at least half of their shortest bonds to their own crystal, and are bonded to the other: 1 O of Ba₂BiSbO₆ (from Sb to Zn) and 1 O of Ba₂BiSbO₆ (from Sb to Sn).", "The comparison with measurements had no search of the whole zone, and took every spin–orbit shift from r²SCAN, so it doesn't test how the edges of Ba₂BiSbO₆ are found here."]}, "run_times": ["structure search with the learned potential PET-MAD and D3 (208 atoms): 722 s on 16 vCPUs (AMD EPYC).", "r²SCAN+rVV10 potentials and edges of a bulk crystal in our DFT code, 2 runs (8 to 10 atoms): 5 to 6 s each on 16 vCPUs (AMD EPYC).", "HSE06 band edges of a bulk crystal in our DFT code, 2 runs (8 to 10 atoms): 9 to 11 s each on 16 vCPUs (AMD EPYC, Intel Xeon).", "r²SCAN+rVV10 relaxation of a slab in our DFT code, 5 runs (88 to 208 atoms): 105 to 1,974 s each on 16 vCPUs (Intel Xeon).", "r²SCAN+rVV10 single point of a slab in our DFT code, 5 runs (88 to 208 atoms): 108 to 956 s each on 16 vCPUs (AMD EPYC, Intel Xeon).", "HSE06 band edges of Ba₂BiSbO₆, at listed points and over the zone, in our DFT code (10 atoms): 13 s on 16 vCPUs (AMD EPYC).", "HSE06 band edges of Ba₂BiSbO₆ over the zone, without and with spin–orbit coupling, each started from r²SCAN, in our DFT code (10 atoms): 150 s on 16 vCPUs (Intel Xeon).", "HSE06 band edges of ZnSnAs₂, at listed points and over the zone, in our DFT code (8 atoms): 11 s on 16 vCPUs (Intel Xeon)."]}